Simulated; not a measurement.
{"material": "amorphous Ge₁₈Si₇Se₇₅", "family": "chalcogenide glasses", "design": {"Ge": 18, "As": 0, "Sb": 0, "Si": 7, "Ga": 0, "chalcogens": {"Se": 100}}, "nominal_atomic_percent": {"Ge": 18, "Si": 7, "Se": 75.0}, "method": "One small cell of this glass, which a learned potential quenched from the melt. r²SCAN-D3 in the DFT code relaxed the atoms without spin, in a cell whose volume the potential had set, and HSE06 was run on the result. A gap lies between a cell's highest filled and lowest empty levels at Γ. The gap without tail states leaves about four orbitals per hundred atoms out of each band. The formation energy is from the elements' crystals, with no correction. The quench is many orders of magnitude faster than any real melt's, and the glass has no hydrogen or pores, so a deposited film may be denser or lighter. This composition may crystallise or unmix when it is really melted. In tests r²SCAN-D3 lowered the potential's resting cells by 20 to 75 meV/atom, so the potential's structures are approximate.", "check_against_measurements": "None of these values has been checked against measurements.", "atoms_in_the_cell": {"Ge": 14, "Se": 60, "Si": 6}, "shows_crystalline_order": false, "formation_energy_ev_per_atom": -0.195, "r2scan_gap_ev": 1.757, "r2scan_gap_without_tail_states_ev": 2.056, "hse06_gap_ev": 2.392, "hse06_gap_without_tail_states_ev": 2.701, "relaxation": {"converged": true, "steps": 15, "energy_change_ev": -1.196, "largest_force_left_ev_per_angstrom": 0.054}, "structure_from_the_learned_potential": {"cubic_cell_side_angstrom": 13.837, "positions_angstrom": {"Ge": [[7.843, 11.277, 13.194], [11.398, 7.951, 10.522], [10.908, 7.247, 7.544], [1.275, 11.09, 12.67], [8.41, 13.694, 1.073], [8.821, 12.536, 9.799], [0.6, 1.905, 8.174], [5.106, 7.018, 8.984], [3.093, 9.877, 3.86], [3.189, 8.005, 11.684], [1.621, 5.033, 13.434], [13.061, 1.68, 2.327], [4.023, 3.102, 0.129], [6.369, 10.001, 2.621]], "Se": [[3.264, 9.891, 13.133], [2.25, 2.98, 12.396], [6.536, 13.223, 13.518], [4.134, 1.239, 1.631], [0.249, 2.436, 5.824], [6.632, 7.392, 7.181], [4.452, 11.41, 2.716], [2.955, 1.659, 8.521], [2.409, 8.009, 2.549], [0.85, 0.033, 2.764], [1.169, 6.763, 11.841], [9.89, 11.985, 0.332], [7.998, 10.604, 10.931], [6.173, 7.736, 3.452], [10.672, 5.046, 6.654], [11.403, 6.384, 12.32], [2.97, 13.348, 5.54], [10.496, 11.609, 8.361], [12.537, 1.062, 0.111], [3.022, 13.235, 7.887], [3.91, 9.441, 6.051], [7.077, 13.383, 8.404], [0.224, 3.795, 2.72], [13.358, 4.876, 0.752], [7.728, 13.389, 3.347], [13.516, 11.135, 0.579], [3.915, 5.664, 5.233], [2.542, 5.676, 7.162], [10.663, 5.483, 4.334], [6.898, 9.352, 0.372], [11.115, 1.534, 3.673], [12.794, 12.837, 5.917], [6.17, 3.185, 12.939], [10.788, 4.504, 11.039], [0.075, 4.007, 9.186], [4.949, 6.583, 12.461], [10.723, 1.515, 7.334], [3.517, 8.716, 9.426], [8.524, 2.24, 10.323], [6.602, 7.006, 10.834], [0.211, 10.396, 10.654], [3.412, 5.154, 1.176], [12.775, 3.234, 11.081], [11.883, 10.045, 11.53], [13.42, 0.087, 9.391], [4.867, 0.844, 5.143], [4.03, 2.447, 3.649], [12.37, 8.356, 2.473], [9.283, 2.038, 0.649], [0.903, 10.658, 4.314], [9.783, 0.417, 11.15], [1.891, 13.382, 12.79], [7.346, 3.255, 1.137], [4.007, 4.912, 8.856], [8.229, 11.107, 3.653], [0.106, 7.051, 5.361], [10.668, 8.831, 5.788], [6.44, 1.282, 9.847], [9.383, 7.775, 9.264], [12.923, 7.459, 8.778]], "Si": [[11.794, 13.411, 7.888], [12.209, 1.18, 5.626], [11.866, 7.416, 4.472], [0.3, 13.33, 0.601], [5.127, 7.618, 5.479], [0.482, 8.515, 3.646]]}}, "structure_relaxed_by_dft": {"cubic_cell_side_angstrom": 13.837, "positions_angstrom": {"Ge": [[7.778, 11.237, 13.29], [11.714, 8.134, 10.478], [11.093, 7.329, 7.553], [1.636, 11.031, 12.63], [8.291, 13.73, 1.139], [8.406, 12.401, 9.76], [13.695, 1.723, 8.244], [5.499, 6.824, 9.099], [3.197, 9.864, 3.886], [3.607, 7.999, 11.832], [1.783, 5.176, 13.626], [13.14, 1.677, 2.203], [4.025, 3.031, 0.24], [6.544, 10.038, 2.706]], "Se": [[3.76, 10.071, 13.0], [2.219, 3.106, 12.53], [6.335, 13.04, 13.794], [4.084, 1.236, 1.775], [13.722, 2.177, 5.898], [6.881, 7.434, 7.246], [4.566, 11.383, 2.714], [2.141, 1.688, 8.901], [2.441, 8.108, 2.464], [0.708, 13.71, 2.796], [1.431, 7.086, 12.253], [9.826, 12.143, 0.267], [7.898, 10.466, 11.064], [6.57, 7.795, 3.569], [11.019, 5.146, 6.527], [11.599, 6.864, 12.499], [2.985, 13.396, 5.887], [9.852, 11.469, 8.11], [12.695, 0.973, 13.83], [2.848, 13.403, 8.203], [4.155, 9.444, 6.02], [6.598, 13.123, 8.376], [0.569, 3.636, 2.649], [13.609, 5.171, 1.092], [7.808, 13.458, 3.487], [13.79, 10.999, 0.469], [4.214, 5.715, 5.117], [3.021, 5.566, 7.141], [10.485, 5.689, 4.282], [7.115, 9.229, 0.526], [11.053, 1.705, 3.334], [12.113, 12.644, 5.565], [5.969, 3.049, 12.718], [10.798, 4.798, 11.699], [13.086, 3.902, 8.981], [5.198, 6.369, 12.5], [10.11, 1.373, 6.872], [3.839, 8.476, 9.522], [8.063, 2.061, 9.843], [6.949, 6.79, 10.976], [0.669, 10.397, 10.52], [3.641, 5.129, 1.307], [12.695, 3.533, 11.291], [12.225, 10.41, 11.042], [12.654, 13.641, 9.163], [4.838, 0.95, 5.308], [3.905, 2.456, 3.852], [12.338, 8.648, 2.523], [9.159, 2.008, 0.41], [1.05, 10.635, 4.472], [9.111, 0.382, 11.126], [2.136, 13.353, 12.886], [7.435, 3.535, 0.662], [4.486, 4.699, 8.734], [8.345, 11.223, 3.767], [0.122, 6.914, 5.119], [10.869, 8.944, 5.859], [5.942, 1.109, 9.693], [9.642, 7.903, 9.331], [13.166, 7.459, 8.736]], "Si": [[11.106, 13.248, 7.521], [11.801, 1.063, 5.362], [11.867, 7.483, 4.42], [0.437, 13.226, 0.579], [5.391, 7.641, 5.525], [0.532, 8.579, 3.602]]}}, "run_times": ["a learned potential's quench at 0.5 K/ps in LAMMPS, 4 melts to a run, 4 runs (400 atoms): 3,760 to 5,550 s each on 4 vCPUs (AMD EPYC, Intel Xeon).", "a learned potential's quench of 6 small cells in LAMMPS (80 atoms): 208 s on 4 vCPUs (AMD EPYC).", "r²SCAN-D3 relaxation, 6 runs (80 atoms): 110 to 383 s each on 16 vCPUs (AMD EPYC, Intel Xeon).", "r²SCAN-D3 single point, 6 runs (80 atoms): 10 to 39 s each on 16 vCPUs (AMD EPYC, Intel Xeon).", "HSE06 single point, 6 runs (80 atoms): 34 to 50 s each on 16 vCPUs (AMD EPYC, Intel Xeon)."]}